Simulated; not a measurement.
{"series": "Clusters of 2 atoms on bare cubic TaN(100), distorted", "what_changes": "the metal", "about": "These values are gathered from the members' own records, and the series may have further members that aren't given here. A pair of members is compared in the methods that have both. The methods disagree on it if two put it in opposite orders, each by more than any stated margin, and it's otherwise too close to tell if one is within that margin. Signs are counted likewise. A percentage is null where the mean size is within the margin. Agreement between methods doesn't show that they're right.", "quantities": [{"quantity": "heaped less flat, for the whole cluster (positive if flat is lower), in eV", "methods_and_checks": ["Slab DFT in our DFT code, on the lowest flat and heaped clusters that a search with learned potentials and DFT found. Each semilocal method relaxed those, and any hybrid's or VASP's values are single points. A positive binding is a gain. One that breaks or much stretches a bond of the slab counts as reacted, and is used only where no other was found, or where most clusters react. A cluster is heaped if an atom sits on top of others, or stands over 1.2 Å above one and clearly further from the slab, so an upright one counts. Any other is called flat, and can be tilted, puckered or even three-dimensional. Either may be a saddle. This method missed our own marks against measurements. In r²SCAN+rVV10, dimers' binding on metals had a median error of 47% (0.09 eV; always guessing the measured median gives 34%), too strong in 6 of 14, with the right sign in 10 of 11 changes over 0.1 eV. Lone atoms' binding, nearly all on metals, had a median error of 26% (0.53 eV; always guessing the measured median gives 15%), too strong in 21 of 26, with the right sign in 48 of 62 changes over 0.1 eV. Whether the flat cluster of six is the lower gave the observed wetting in 50 of 59 pairs, and wrongly said 'wets' in 9 and 'does not wet' in 0, while guessing that metals alone are wetted gets 50. No nitride, silica or passivated face was among these. The search can miss a form's lowest cluster, and the slab, its mesh or a sheet's cell can be too small. A search of twice the effort from another seed, on 25 random pairs whose surface mostly stays intact, ended over 0.1 eV lower for 8 of 129 structures and as much higher for 1 (by at most 1.2 eV, or 11% of that one's binding against free atoms). It found 6 forms that the first hadn't, and missed 3. With a denser mesh (and a metal one layer thicker) or a wider sheet, the binding per atom of 12 clusters of four against free atoms moved by at most 0.09 eV (2%). Heaped less flat moved by at most 0.11 eV (10% of its mean size), but for one case whose new search missed the lowest heap, by 2.0 eV."], "members": [{"member": "Ag", "note": "Its own record lists doubts.", "PBEsol": 0.88, "RPBE": 0.64}, {"member": "Au", "note": "Its own record lists doubts.", "PBEsol": 1.35, "RPBE": 0.86}, {"member": "Cu", "note": "In r²SCAN+rVV10 and RPBE its lone adatom is another, from a wider search. Its own record lists doubts.", "PBEsol": 0.92, "RPBE": 0.41}, {"member": "Re", "note": "A reacted structure lies 1.1 eV lower in PBEsol. Its own record lists doubts.", "PBEsol": 3.39, "r²SCAN+rVV10": 3.02, "RPBE": 2.23}], "agreement": {"margin": 0.05, "all methods": {"on_each_member's_sign": {"agree": 4, "disagree": 0}, "on_each_pair's_order": {"agree": 5, "disagree": 0, "too_close_to_tell": 1}}, "RPBE against PBEsol": {"on_each_member's_sign": {"agree": 4, "disagree": 0}, "on_each_pair's_order": {"agree": 5, "disagree": 0, "too_close_to_tell": 1}, "mean_difference": -0.6, "mean_absolute_difference_as_percent_of_the_mean_size": 36.7, "mean_absolute_difference_in_changes_between_members_as_percent_of_their_mean_size": 34.9}}}, {"quantity": "binding per atom, against lone adatoms, in eV", "methods_and_checks": ["Slab DFT in our DFT code, on the lowest flat and heaped clusters that a search with learned potentials and DFT found. Each semilocal method relaxed those, and any hybrid's or VASP's values are single points. A positive binding is a gain. One that breaks or much stretches a bond of the slab counts as reacted, and is used only where no other was found, or where most clusters react. A cluster is heaped if an atom sits on top of others, or stands over 1.2 Å above one and clearly further from the slab, so an upright one counts. Any other is called flat, and can be tilted, puckered or even three-dimensional. Either may be a saddle. This method missed our own marks against measurements. In r²SCAN+rVV10, dimers' binding on metals had a median error of 47% (0.09 eV; always guessing the measured median gives 34%), too strong in 6 of 14, with the right sign in 10 of 11 changes over 0.1 eV. Lone atoms' binding, nearly all on metals, had a median error of 26% (0.53 eV; always guessing the measured median gives 15%), too strong in 21 of 26, with the right sign in 48 of 62 changes over 0.1 eV. Whether the flat cluster of six is the lower gave the observed wetting in 50 of 59 pairs, and wrongly said 'wets' in 9 and 'does not wet' in 0, while guessing that metals alone are wetted gets 50. No nitride, silica or passivated face was among these. The search can miss a form's lowest cluster, and the slab, its mesh or a sheet's cell can be too small. A search of twice the effort from another seed, on 25 random pairs whose surface mostly stays intact, ended over 0.1 eV lower for 8 of 129 structures and as much higher for 1 (by at most 1.2 eV, or 11% of that one's binding against free atoms). It found 6 forms that the first hadn't, and missed 3. With a denser mesh (and a metal one layer thicker) or a wider sheet, the binding per atom of 12 clusters of four against free atoms moved by at most 0.09 eV (2%). Heaped less flat moved by at most 0.11 eV (10% of its mean size), but for one case whose new search missed the lowest heap, by 2.0 eV."], "members": [{"member": "Ag", "note": "Its own record lists doubts.", "PBEsol": 0.2, "r²SCAN+rVV10": 0.18, "RPBE": 0.1}, {"member": "Al", "note": "Its own record lists doubts.", "PBEsol": 0.23, "r²SCAN+rVV10": 0.12, "RPBE": 0.12}, {"member": "Au", "note": "Its own record lists doubts.", "PBEsol": 0.16, "r²SCAN+rVV10": 0.12, "RPBE": 0.04}, {"member": "Bi", "note": "In RPBE its lone adatom is another, from a wider search. Its own record lists doubts.", "PBEsol": 0.21, "r²SCAN+rVV10": 0.29, "RPBE": 0.28}, {"member": "Co", "note": "Its own record lists doubts.", "PBEsol": 0.41, "r²SCAN+rVV10": 0.48, "RPBE": 0.32}, {"member": "Cu", "note": "In r²SCAN+rVV10 and RPBE its lone adatom is another, from a wider search. Its own record lists doubts.", "PBEsol": 0.48, "r²SCAN+rVV10": 0.43, "RPBE": 0.18}, {"member": "In", "note": "Its own record lists doubts.", "PBEsol": 0.22, "r²SCAN+rVV10": 0.14, "RPBE": 0.2}, {"member": "Mg", "note": "Its own record lists doubts.", "PBEsol": 0.28, "r²SCAN+rVV10": 0.29, "RPBE": 0.26}, {"member": "Mn", "note": "A reacted structure lies 0.5 eV lower in PBEsol. In r²SCAN+rVV10 its lone adatom is another, from a wider search. Its own record lists doubts.", "PBEsol": 0.46, "r²SCAN+rVV10": 0.38, "RPBE": 0.38}, {"member": "Mo", "note": "Its own record lists doubts.", "PBEsol": 0.89, "r²SCAN+rVV10": 0.73, "RPBE": 0.74}, {"member": "Nb", "note": "Its own record lists doubts.", "PBEsol": 1.0, "r²SCAN+rVV10": 0.88, "RPBE": 0.9}, {"member": "Ni", "note": "In r²SCAN+rVV10 its lone adatom is another, from a wider search. Its own record lists doubts.", "PBEsol": 0.42, "r²SCAN+rVV10": 0.38, "RPBE": 0.31}, {"member": "Pd", "note": "In r²SCAN+rVV10 and RPBE its lone adatom is another, from a wider search. Its own record lists doubts.", "PBEsol": 0.24, "r²SCAN+rVV10": 0.18, "RPBE": 0.19}, {"member": "Pt", "note": "In r²SCAN+rVV10 its lone adatom is another, from a wider search. Its own record lists doubts.", "PBEsol": 0.3, "r²SCAN+rVV10": 0.24, "RPBE": 0.15}, {"member": "Re", "note": "A reacted structure lies 1.1 eV lower in PBEsol. Its own record lists doubts.", "PBEsol": 0.82, "r²SCAN+rVV10": 0.71, "RPBE": 0.68}, {"member": "Rh", "note": "Its own record lists doubts.", "PBEsol": 0.2, "r²SCAN+rVV10": 0.15}, {"member": "Ru", "note": "Its own record lists doubts.", "PBEsol": 0.32}, {"member": "Sb", "note": "In r²SCAN+rVV10 and RPBE its lone adatom is another, from a wider search. Its own record lists doubts.", "PBEsol": 0.23, "r²SCAN+rVV10": 0.31, "RPBE": 0.37}, {"member": "Sn", "note": "Its own record lists doubts.", "PBEsol": 0.04, "r²SCAN+rVV10": -0.03, "RPBE": 0.03}, {"member": "Ta", "note": "A reacted structure lies 0.7 eV lower in PBEsol. Its own record lists doubts.", "PBEsol": 1.05, "r²SCAN+rVV10": 0.92, "RPBE": 0.91}, {"member": "Ti", "note": "In RPBE and r²SCAN+rVV10 its lone adatom is another, from a wider search. Its own record lists doubts.", "PBEsol": 0.63, "r²SCAN+rVV10": 0.44, "RPBE": 0.16}, {"member": "W", "note": "A reacted structure lies 0.6 eV lower in PBEsol. Its own record lists doubts.", "PBEsol": 1.07, "r²SCAN+rVV10": 0.98, "RPBE": 0.93}, {"member": "Zn", "note": "Its own record lists doubts.", "PBEsol": 0.23, "r²SCAN+rVV10": 0.16, "RPBE": 0.11}], "agreement": {"margin": 0.04, "r²SCAN+rVV10 against PBEsol": {"on_each_member's_sign": {"agree": 21, "disagree": 0, "too_close_to_tell": 1}, "on_each_pair's_order": {"agree": 182, "disagree": 4, "too_close_to_tell": 45}, "mean_difference": -0.0586, "mean_absolute_difference_as_percent_of_the_mean_size": 18.1, "mean_absolute_difference_in_changes_between_members_as_percent_of_their_mean_size": 22.9}, "RPBE against PBEsol": {"on_each_member's_sign": {"agree": 19, "disagree": 0, "too_close_to_tell": 2}, "on_each_pair's_order": {"agree": 147, "disagree": 17, "too_close_to_tell": 46}, "mean_difference": -0.105, "mean_absolute_difference_as_percent_of_the_mean_size": 27.5, "mean_absolute_difference_in_changes_between_members_as_percent_of_their_mean_size": 34.9}}}, {"quantity": "energy per atom over the bulk metal, in eV", "methods_and_checks": ["Slab DFT in our DFT code, on the lowest flat and heaped clusters that a search with learned potentials and DFT found. Each semilocal method relaxed those, and any hybrid's or VASP's values are single points. A positive binding is a gain. One that breaks or much stretches a bond of the slab counts as reacted, and is used only where no other was found, or where most clusters react. A cluster is heaped if an atom sits on top of others, or stands over 1.2 Å above one and clearly further from the slab, so an upright one counts. Any other is called flat, and can be tilted, puckered or even three-dimensional. Either may be a saddle. This method missed our own marks against measurements. In r²SCAN+rVV10, dimers' binding on metals had a median error of 47% (0.09 eV; always guessing the measured median gives 34%), too strong in 6 of 14, with the right sign in 10 of 11 changes over 0.1 eV. Lone atoms' binding, nearly all on metals, had a median error of 26% (0.53 eV; always guessing the measured median gives 15%), too strong in 21 of 26, with the right sign in 48 of 62 changes over 0.1 eV. Whether the flat cluster of six is the lower gave the observed wetting in 50 of 59 pairs, and wrongly said 'wets' in 9 and 'does not wet' in 0, while guessing that metals alone are wetted gets 50. No nitride, silica or passivated face was among these. The search can miss a form's lowest cluster, and the slab, its mesh or a sheet's cell can be too small. A search of twice the effort from another seed, on 25 random pairs whose surface mostly stays intact, ended over 0.1 eV lower for 8 of 129 structures and as much higher for 1 (by at most 1.2 eV, or 11% of that one's binding against free atoms). It found 6 forms that the first hadn't, and missed 3. With a denser mesh (and a metal one layer thicker) or a wider sheet, the binding per atom of 12 clusters of four against free atoms moved by at most 0.09 eV (2%). Heaped less flat moved by at most 0.11 eV (10% of its mean size), but for one case whose new search missed the lowest heap, by 2.0 eV."], "members": [{"member": "Ag", "note": "Its own record lists doubts.", "PBEsol": 0.96, "r²SCAN+rVV10": 0.98, "RPBE": 0.6}, {"member": "Al", "note": "Its own record lists doubts.", "PBEsol": 0.22, "r²SCAN+rVV10": 0.24, "RPBE": 0.41}, {"member": "Au", "note": "Its own record lists doubts.", "PBEsol": 0.51, "r²SCAN+rVV10": 0.43, "RPBE": 0.07}, {"member": "Co", "note": "Its own record lists doubts.", "PBEsol": 1.51, "r²SCAN+rVV10": 1.54, "RPBE": 1.52}, {"member": "Cu", "note": "In r²SCAN+rVV10 and RPBE its lone adatom is another, from a wider search. Its own record lists doubts.", "PBEsol": 1.21, "r²SCAN+rVV10": 1.25, "RPBE": 1.09}, {"member": "Mg", "note": "Its own record lists doubts.", "PBEsol": 0.2, "r²SCAN+rVV10": 0.2, "RPBE": 0.39}, {"member": "Mo", "note": "Its own record lists doubts.", "PBEsol": 2.33, "r²SCAN+rVV10": 2.43, "RPBE": 2.31}, {"member": "Nb", "note": "Its own record lists doubts.", "PBEsol": 1.72, "r²SCAN+rVV10": 1.76, "RPBE": 1.76}, {"member": "Ni", "note": "In r²SCAN+rVV10 its lone adatom is another, from a wider search. Its own record lists doubts.", "PBEsol": 1.08, "r²SCAN+rVV10": 1.17, "RPBE": 1.09}, {"member": "Pd", "note": "In r²SCAN+rVV10 and RPBE its lone adatom is another, from a wider search. Its own record lists doubts.", "PBEsol": 0.85, "r²SCAN+rVV10": 0.92, "RPBE": 0.5}, {"member": "Pt", "note": "In r²SCAN+rVV10 its lone adatom is another, from a wider search. Its own record lists doubts.", "PBEsol": 0.95, "r²SCAN+rVV10": 0.79, "RPBE": 0.47}, {"member": "Re", "note": "A reacted structure lies 1.1 eV lower in PBEsol. Its own record lists doubts.", "PBEsol": 2.98, "r²SCAN+rVV10": 3.0, "RPBE": 2.85}, {"member": "Rh", "note": "Its own record lists doubts.", "PBEsol": 1.24, "r²SCAN+rVV10": 1.15}, {"member": "Ru", "note": "Its own record lists doubts.", "PBEsol": 2.03}, {"member": "Ta", "note": "A reacted structure lies 0.7 eV lower in PBEsol. Its own record lists doubts.", "PBEsol": 2.14, "r²SCAN+rVV10": 2.29, "RPBE": 2.24}, {"member": "Ti", "note": "In RPBE and r²SCAN+rVV10 its lone adatom is another, from a wider search. Its own record lists doubts.", "PBEsol": 0.93, "r²SCAN+rVV10": 0.88, "RPBE": 1.07}, {"member": "W", "note": "A reacted structure lies 0.6 eV lower in PBEsol. Its own record lists doubts.", "PBEsol": 3.0, "r²SCAN+rVV10": 3.17, "RPBE": 3.0}, {"member": "Zn", "note": "Its own record lists doubts.", "PBEsol": 0.66, "r²SCAN+rVV10": 0.72, "RPBE": 0.48}], "agreement": {"margin": 0.04, "r²SCAN+rVV10 against PBEsol": {"on_each_member's_sign": {"agree": 17, "disagree": 0}, "on_each_pair's_order": {"agree": 127, "disagree": 1, "too_close_to_tell": 8}, "mean_difference": 0.0253, "mean_absolute_difference_as_percent_of_the_mean_size": 5.3, "mean_absolute_difference_in_changes_between_members_as_percent_of_their_mean_size": 9.9}, "RPBE against PBEsol": {"on_each_member's_sign": {"agree": 16, "disagree": 0}, "on_each_pair's_order": {"agree": 107, "disagree": 2, "too_close_to_tell": 11}, "mean_difference": -0.0875, "mean_absolute_difference_as_percent_of_the_mean_size": 13.0, "mean_absolute_difference_in_changes_between_members_as_percent_of_their_mean_size": 25.1}}}]}